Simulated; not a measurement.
{"material": "Fm-3m Pt(111) on Pnna BiTaO₄(010)", "family": "metals on semiconductors and insulators", "design": {"substrate": "BiTaO4", "film": "Pt", "fit": 1}, "method": "One abrupt interface between two stoichiometric slabs in vacuum, at 0 K, with the film strained to the substrate. Indices are on the axes of each space group's standard setting. Each crystal was relaxed beforehand in r²SCAN+rVV10 in VASP. The learned potential PET-MAD ranked its faces and endings, and with D3 chose the arrangement, and but for magnetic metals and some other magnets set the film's thinning and inner displacements and each slab's far face, which DFT holds as they are. r²SCAN+rVV10 in our DFT code (PAW, 480 eV, dipole correction) relaxed up to 6 Å on each side of the interface, and the same atoms of each slab alone, for up to three pairs of endings. The values are those of the pair with the highest work of separation less the cost of its two cuts, which is the potential's less what the bare slabs gain in DFT. Band edges are those of the unstrained bulk crystals in HSE06, plus any spin–orbit shift from r²SCAN in VASP, lined up by the atoms' potentials in each slab's middle, and followed to the interface along any field there.", "check_against_measurements": {"summary": "The barriers were compared with published measurements on 249 pairs, whatever face was measured and with a pair's two barriers related by its measured gap, and were 0.45 eV off for electrons and 0.53 for holes (root mean square), with the largest misses on wide gaps. Their differences between two substrates under one metal beat predicting none, though for electrons only narrowly without the gaps of over 5 eV, but those between two metals on one substrate didn't: they were 0.44 eV off against 0.38, though 70% of those measured at 0.2 eV or more had the right sign. The works were compared with those of 62 pairs, mostly from liquid drops on ceramics or glass and then raised by 28% (the median by which the solid metals' calculated surface energies exceed their liquids' measured surface tensions), and were 0.76 J/m² too high on average, most of all on nitrides, SiC and diamond, and their differences were worse than predicting none (1.04 against 0.54 J/m²). The dipole is unchecked. Where two metals' barriers were calculated to differ by 0.65 eV or more, the measured difference was typically a third of that, so a ranking of metals is the calculation's, and may not hold in real contacts. The 25 electron barriers that were calculated at 0.6 eV or less, with 1.5 eV or more for holes, were 0.5 eV too low on average. About a fifth of the library was added after this comparison: most of its magnets, ordered alloys and semimetals, every crystal of over 24 atoms, and those with Pr, Nd or a noble gas. Eleven electron barriers with those metals, seven of them Cr's, were then 0.77 eV off, or 0.43 without Cr on BN, which was 2.2 eV too low. Three more were stopped unfinished.", "properties": {"electron barrier": {"bar": "missed, with an error in a change of substrate of 0.63 eV, against a bar of 0.40 and 1.31 for predicting no change", "least_change_taken_as_resolved": "0.65 eV"}, "hole barrier": {"bar": "missed, with an error in a change of substrate of 0.80 eV, against a bar of 0.40 and 1.71 for predicting no change", "least_change_taken_as_resolved": "0.8 eV"}}, "failed": {"a barrier's change between two metals on one substrate": "an error of 0.44 eV, against a bar of 0.40 and 0.38 for predicting no change", "work of separation": "an error in a change of 1.04 J/m², against a bar of 0.45 and 0.54 for predicting no change"}}, "known_limit": "Against measurements of liquid metals on crystals with a gap, this method's works of separation did worse than predicting no change. They are those of ideal, clean faces, and can be many times the measured ones, above all on diamond, SiC and nitrides.", "warnings": ["Nothing tests how far the two crystals would react in time, or whether this interface could be grown. Other faces, endings or oxygen contents can give very different values."], "caution": "Some of these results are doubtful; see the notes after them.", "substrate": {"formula": "BiTaO4", "space_group": "Pnna", "lattice_lengths_A": [5.634, 11.756, 4.963], "face": "(010)", "cells_in_the_ending": 1, "outer_planes_before_relaxing": "Bi, O₂ at 1.1 Å, O₂ at 2.3 Å, Ta₂ at 2.9 Å (the cut goes through a plane of Bi₂, and leaves it partly filled, with Bi)", "on_the_relaxed_bare_face": "each element's outermost atom lies at a depth of 0.0 Å for Bi, 0.4 Å for O and 2.2 Å for Ta", "hse06_gap_eV": 4.21, "r2scan_rvv10_gap_without_spin_orbit_coupling_eV": 3.47, "spin_orbit_coupling_included": true, "bare_ionisation_energy_eV": 5.96, "bare_electron_affinity_eV": 1.75}, "film": {"formula": "Pt", "space_group": "Fm-3m", "lattice_lengths_A": [3.935, 3.935, 3.935], "face": "(111)", "cells_in_the_ending": 1, "outer_planes_before_relaxing": "Pt, Pt at 2.3 Å", "note": "The lattice lengths are the unstrained crystal's, and the bare levels the strained film's.", "bare_work_function_eV": 5.78}, "fit": "4 cells of Pt(111) on 1 of BiTaO₄(010), with [1-21] along [001], in 28.0 Å² and 72 atoms; the film is strained by +3.0% and +1.2% in the plane and −2.6% along its normal", "values": {"electron_barrier_eV": 2.61, "hole_barrier_eV": 1.6, "work_of_separation_J_per_m2": 0.75, "shortest_distance_across_A": 2.71, "interface_dipole_eV": 1.42}, "standard_errors": {}, "definitions": {"electron_barrier_eV": "The substrate's conduction edge less the Fermi level.", "hole_barrier_eV": "The Fermi level less the substrate's valence edge.", "work_of_separation_J_per_m2": "The energy to part the interface into two relaxed slabs, with the film still strained.", "shortest_distance_across_A": "The shortest distance between an atom of the substrate and one of the film.", "interface_dipole_eV": "How far joining raises the film's levels against the substrate's, from where a common vacuum level puts them."}, "search": ["the learned potential PET-MAD, with D3's dispersion, relaxed 32 placings, and has a work of separation of 0.77 J/m² for this one", "BiTaO₄ ends, before relaxing and in one cell of its face, in Bi, O₂ at 1.1 Å, O₂ at 2.3 Å, Ta₂ at 2.9 Å (the cut goes through a plane of Bi₂, and leaves it partly filled, with Bi)"], "other_endings": [], "bonding": "shortest distance across 2.71 Å (Pt–Bi, the film's atom first); contacts within 1.17 times their covalent radii and 0.7 Å of both atoms' shortest: Pt–Bi 7.2 per nm² at 2.71–3.14 Å", "structure": {"cell_A": [[4.963, 0.0, 0.0], [0.0, 5.634, 0.0], [0.0, 0.0, 50.4]], "symbols": "Bi O O O O Ta Ta O O O O Bi Bi O O O O Ta Ta O O O O Bi Bi O O O O Ta Ta O O O O Bi Bi O O O O Ta Ta O O O O Bi Pt Pt Pt Pt Pt Pt Pt Pt Pt Pt Pt Pt Pt Pt Pt Pt Pt Pt Pt Pt Pt Pt Pt Pt", "substrate_atoms": 48, "positions_from_the_learned_potential_A": [[3.58, 4.12, 7.32], [0.3, 5.0, 8.05], [4.35, 2.3, 7.91], [2.44, 0.7, 9.16], [2.58, 3.68, 9.13], [3.71, 1.94, 9.71], [1.13, 4.87, 9.79], [4.94, 0.69, 10.47], [0.06, 3.45, 10.42], [2.02, 5.13, 11.58], [2.87, 2.34, 11.48], [3.6, 4.23, 12.67], [1.36, 1.41, 12.67], [2.92, 0.49, 13.82], [2.04, 3.31, 13.82], [4.93, 4.84, 14.97], [0.04, 2.02, 14.97], [1.24, 3.58, 15.61], [3.72, 0.76, 15.61], [2.52, 4.84, 16.26], [2.45, 2.02, 16.26], [4.52, 0.49, 17.41], [0.44, 3.31, 17.41], [3.84, 4.23, 18.55], [1.12, 1.41, 18.55], [0.44, 5.14, 19.69], [4.52, 2.33, 19.69], [2.45, 0.79, 20.84], [2.52, 3.61, 20.84], [3.72, 2.05, 21.49], [1.24, 4.87, 21.49], [0.04, 0.79, 22.13], [4.93, 3.61, 22.13], [2.04, 5.14, 23.28], [2.92, 2.33, 23.28], [3.6, 4.23, 24.43], [1.36, 1.41, 24.43], [2.96, 0.5, 25.53], [2.05, 3.33, 25.61], [4.73, 4.6, 26.74], [0.19, 1.86, 26.73], [1.24, 3.56, 27.45], [3.84, 0.65, 27.32], [2.24, 5.07, 28.02], [2.62, 2.07, 27.91], [4.54, 0.39, 29.11], [0.63, 3.07, 29.2], [1.47, 1.13, 29.6], [1.66, 2.79, 43.08], [0.83, 1.38, 40.85], [2.48, 4.19, 38.66], [1.64, 2.79, 36.46], [0.78, 1.38, 34.28], [2.5, 1.4, 32.1], [1.66, 5.61, 43.08], [0.83, 4.2, 40.85], [2.48, 1.38, 38.66], [1.63, 5.61, 36.48], [0.8, 4.2, 34.28], [2.42, 4.2, 32.05], [4.15, 4.2, 43.08], [3.31, 2.79, 40.85], [4.96, 5.6, 38.66], [4.12, 4.19, 36.48], [3.3, 2.79, 34.27], [4.91, 2.83, 32.01], [4.15, 1.38, 43.08], [3.31, 5.6, 40.85], [4.96, 2.79, 38.66], [4.11, 1.38, 36.48], [3.26, 5.6, 34.3], [4.89, 5.57, 32.06]], "relaxed_positions_A": [[3.58, 4.12, 7.32], [0.3, 5.0, 8.05], [4.35, 2.3, 7.91], [2.44, 0.7, 9.16], [2.58, 3.68, 9.13], [3.71, 1.94, 9.71], [1.13, 4.87, 9.79], [4.94, 0.69, 10.47], [0.06, 3.45, 10.42], [2.02, 5.13, 11.58], [2.87, 2.34, 11.48], [3.6, 4.23, 12.67], [1.36, 1.41, 12.67], [2.92, 0.49, 13.82], [2.04, 3.31, 13.82], [4.93, 4.84, 14.97], [0.04, 2.02, 14.97], [1.24, 3.58, 15.61], [3.72, 0.76, 15.61], [2.52, 4.84, 16.26], [2.45, 2.02, 16.26], [4.52, 0.49, 17.41], [0.44, 3.31, 17.41], [3.84, 4.23, 18.55], [1.12, 1.41, 18.55], [0.44, 5.14, 19.69], [4.52, 2.33, 19.69], [2.45, 0.79, 20.84], [2.52, 3.61, 20.84], [3.72, 2.05, 21.49], [1.24, 4.87, 21.49], [0.04, 0.79, 22.13], [4.93, 3.61, 22.13], [2.04, 5.14, 23.28], [2.92, 2.33, 23.28], [3.6, 4.23, 24.43], [1.36, 1.41, 24.43], [2.95, 0.49, 25.53], [2.06, 3.32, 25.63], [4.74, 4.59, 26.73], [0.18, 1.86, 26.73], [1.24, 3.55, 27.46], [3.84, 0.64, 27.32], [2.24, 5.07, 28.04], [2.61, 2.05, 27.93], [4.57, 0.38, 29.09], [0.63, 3.04, 29.19], [1.48, 1.12, 29.62], [1.66, 2.8, 43.11], [0.83, 1.39, 40.88], [2.47, 4.21, 38.69], [1.64, 2.79, 36.51], [0.78, 1.4, 34.32], [2.47, 1.44, 32.12], [1.66, 5.62, 43.11], [0.83, 4.21, 40.88], [2.47, 1.39, 38.69], [1.63, 5.62, 36.51], [0.79, 4.22, 34.34], [2.4, 4.24, 32.09], [4.14, 4.21, 43.11], [3.31, 2.8, 40.88], [4.96, 5.61, 38.69], [4.12, 4.2, 36.52], [3.28, 2.8, 34.34], [4.88, 2.87, 32.07], [4.14, 1.39, 43.11], [3.31, 5.62, 40.88], [4.96, 2.8, 38.69], [4.12, 1.39, 36.52], [3.26, 5.62, 34.35], [4.88, 5.62, 32.1]], "largest_force_eV_per_A": 0.069}, "notes_on_the_results": {"warnings": ["BiTaO₄'s bare levels, and so the dipole, are those of its partly filled plane, and may be far from a real surface's. So may the line-up, where the crystals hardly bond."]}, "run_times": ["structure search with the learned potential PET-MAD and D3 (72 atoms): 121 s on 16 vCPUs (Intel Xeon).", "r²SCAN+rVV10 potentials and edges of a bulk crystal in our DFT code (24 atoms): 6 s on 16 vCPUs (AMD EPYC).", "HSE06 band edges of a bulk crystal in our DFT code (24 atoms): 16 s on 60 vCPUs (AMD EPYC).", "r²SCAN+rVV10 relaxation of a slab in our DFT code, 3 runs (24 to 72 atoms): 42 to 162 s each on 16 vCPUs (AMD EPYC, Intel Xeon).", "r²SCAN+rVV10 single point of a slab in our DFT code, 3 runs (24 to 72 atoms): 24 to 316 s each on 16 vCPUs (AMD EPYC, Intel Xeon)."]}